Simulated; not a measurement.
{"film": "amorphous InGaZnO₄ of low density (5.53 g/cm³)", "defect": "an oxygen vacancy", "series": "Oxygen vacancies in amorphous InGaZnO₄ of low density (5.53 g/cm³), from site to site", "method": "Plane-wave PAW DFT in our DFT code, at the one k-point (¼, ¼, ¼) and at the film's own fixed lattice. r²SCAN found the structures, with the middle of a smooth cutoff at 330 eV in the searches and then at 540 eV. HSE06, DD-PBE0 and HISS are single points at those structures, at 510 eV. DD-PBE0 has 1/ε∞ = 0.292 of exact exchange, by the film's calculated ε∞, and HISS is a double range-separated hybrid. An even number of electrons was relaxed without spin, and then tested for a lower magnetic state in r²SCAN, but in the hybrids only at saddles with a narrow gap. \"HSE06, relaxed\" is no single point, but has each structure converged again in HSE06. At each charge DFT relaxed starting structures about the site, and for a full shell that stayed there a learned potential proposed more. The lowest form at the site was taken, which needn't be the lowest in the cell. Where hops were searched, it then settled, step by step, into any lower minimum that it reaches with its electrons kept, either over less than 0.2 eV or, if that minimum is no hop away, by a way no higher than its lowest hop. Values are for the settled form unless they say otherwise. A vacancy lies at that O site of the perfect film which is left over when all O are matched to those by the least movement, so it can move while trapped electrons stay on some of the same metals. An ionised one often settles at another site, and its main level then includes that move. Annealing, which wasn't done, would let an ionised one find lower sites and the glass close up further about it, and so raise its levels. A hop moves an O or H by over 1.5 Å to another site, or changes what an H is bonded to. It keeps any trapped electrons at every minimum and saddle on its way, and in r²SCAN has a barrier back of at least 0.15 eV. Its barrier is r²SCAN's highest saddle over the start, with no zero-point energy or correction for images. Where it has several, those within 0.1 eV of that one were tested too, and some lower ones, as where its prefactor is large. Its rate adds the waiting time over any of them that lengthens the wait by a quarter or more in some method. An untested one may still be the slowest. A rate is along that one way, and counts no time in any minimum but the start. A hop's end may fall further. A single hop may be undone, so these aren't the activation energies of diffusion. Climbing-image nudged elastic bands (NEBs) ran towards the likeliest neighbouring minima. A saddle was sought at each hump, and any that converged was relaxed down both sides, until saddles, or NEBs with no hump, joined the two ends, or a few rounds had run. The lowest hops found are given, with each sort of end in turn. Rates are from harmonic transition-state theory with quantum modes and no thermal expansion, times Skodje and Truhlar's tunnelling factor for a parabolic barrier. A prefactor is one saddle's rate divided by exp(−barrier/kT), so it includes the zero-point energy, which the barrier leaves out. Every method's rate has r²SCAN's prefactor, in which any other mode within 15 cm⁻¹ of zero counts as 15. The modes are the whole cell's, at the lower cutoff. Structures and charges are r²SCAN's. In, Ga and Zn count as bonded to O within 2.65, 2.35 and 2.5 Å, and to H within 2.45, 2.2 and 2.25. A bond to O is broken or made if it passes that by 0.15 Å on both sides. Coordinates are in Å from the O, the vacant site, the H or the middle of two H.", "film's_making": "The film is modelled by 8 cubic, periodic and stoichiometric cells of 168 atoms, with no surface and no hydrogen of their own. A learned potential cooled each from a melt, at 10 K/ps from 1,900 to 700 K, in a swollen box that it then released, which left it less dense, with wider voids. r²SCAN relaxed the cells to zero pressure, though a cube keeps a shear stress of about 1 GPa, and aged them: it put a vacancy (neutral, and +2) or a proton at each O, or a hydride beside each metal atom, relaxed, undid that and relaxed again, and kept any form that was over 0.04 eV lower with no O–O or metal–metal bond. A wider search can still find lower ones. A sputtered or ALD film isn't made so, and its structure may differ.", "known_errors": "At 34 sites r²SCAN's search was repeated with twice the effort and another seed. Of their 50 lowest barriers, 37 stayed within 0.05 eV. The rest moved by a median of 24%, and three several-fold, mostly as the defect began in another form. At the full cutoff and with opposite finite differences, 12 hops' r²SCAN prefactors moved by 0.08 of a decade (root mean square; 20%), but the harmonic approximation itself wasn't tested. Converged again in cells eight times as large, in r²SCAN at the lower cutoff, 61 barriers moved by 0.10 eV (root mean square; 12% of their mean), and most where the defect rearranges the film widely. Nine more had saddles whose filled level lay over r²SCAN's conduction edge or within 0.3 eV of it, and at least four of those ionised. Even with their electrons kept at the defect, the nine fell by 25% on average (17% in HSE06 at those structures), and two by over 75%. At the same structures, 31 r²SCAN barriers differed in VASP by 0.05 eV (root mean square; 6%). Against the RPA at the same structures, 36 barriers of defects with H were on average 12% lower in r²SCAN, and 7 to 8% in HSE06 and DD-PBE0, while HISS's scattered by 12%. For 24 of bare vacancies, the root mean square difference was 5% in HSE06 and DD-PBE0, 10% in r²SCAN and 14% in HISS. ", "lab_check": "We found no measured barrier or rate that is known to be this defect's, so these values are unchecked. Models of films' anneals and transistors' drift that were built on like calculations have missed their tests against measurements.", "cell": {"atoms": "In24 Ga24 Zn24 O96", "side_Å": 13.13, "film's_density_g/cm³": 5.53}, "site": "cell 3, site 84 (In3Ga), an O that was chosen at random, apart from its cell's others", "charges": [{"charge": "+2", "start": {"vacant_O_site_in_the_perfect_film": {"its_metals_(and_how_many_O_each_has)": "Ga at 1.81 Å (4 O), In at 2.21 Å (6 O), In at 2.31 Å (6 O), In at 2.38 Å (5 O)", "Bader_charge_e": -1.31, "electron's_potential_energy_over_the_mean_at_O_eV": -0.25}}, "search": "12 relaxations at neighbouring places, 26 NEBs and 27 saddles", "hops": [{"hop": "the vacancy moves", "saddles_on_the_way": 1, "film's_change": {"furthest_move": "O by 1.64 Å", "move_over_0.5_Å": "3 O, 2 In, 1 Zn and 1 Ga", "bonds_broken": "2 In–O, 1 Ga–O and 4 Zn–O", "bonds_made": "3 In–O, 1 Ga–O and 2 Zn–O"}, "saddle": {"its_unstable_mode_moves_most": "O", "moving_O's_metals": "Ga at 1.77 Å (4 O), In at 2.07 Å (4 O)", "atoms_within_3.5_Å_of_the_moving_O_xyz": "O 0.00 0.00 0.00; Ga -1.56 0.82 0.17; In 1.95 -0.60 0.33; O -2.18 0.80 -1.73; O 2.84 0.95 -0.66; O 1.72 -1.09 2.32; Ga -1.30 -0.32 -2.81; O -1.89 2.66 0.02; In 1.75 2.76 -0.38; O -3.14 0.47 1.05; O -0.97 0.47 3.19; In 1.07 0.66 3.15; O 0.56 2.71 -2.08", "imaginary_wavenumber_cm⁻¹": 77}, "end": {"metals_about_the_emptied_site": "InGaZn"}, "end_over_the_start_eV": {"r²SCAN": -0.77, "HSE06": -0.69, "DD-PBE0": -0.69, "HISS": -0.66}, "barrier_eV": {"r²SCAN": 0.29, "HSE06": 0.3, "DD-PBE0": 0.29, "HISS": 0.27, "HSE06, relaxed": 0.3}, "barrier's_range_across_methods": {"eV": 0.03, "percent_of_their_mean": 12}, "zero-point_change_eV": -0.01, "rates": {"100 °C": {"prefactor_THz": 29.0, "log10_of_the_rate_per_second": {"r²SCAN": 9.5, "HSE06": 9.4, "DD-PBE0": 9.5, "HISS": 9.8, "HSE06, relaxed": 9.4}, "range_in_decades": 0.5}, "250 °C": {"prefactor_THz": 30.0, "log10_of_the_rate_per_second": {"r²SCAN": 10.7, "HSE06": 10.6, "DD-PBE0": 10.7, "HISS": 10.9, "HSE06, relaxed": 10.6}, "range_in_decades": 0.3}, "400 °C": {"prefactor_THz": 31.0, "log10_of_the_rate_per_second": {"r²SCAN": 11.3, "HSE06": 11.2, "DD-PBE0": 11.3, "HISS": 11.5, "HSE06, relaxed": 11.3}, "range_in_decades": 0.3}}, "notes": ["At the end, relaxing in HSE06 led to another structure, with a move of 0.9 Å, so that has no value."]}, {"hop": "the vacancy moves", "saddles_on_the_way": 3, "at_the_highest": "a rearrangement on the way", "film's_change": {"furthest_move": "O by 2.87 Å", "move_over_0.5_Å": "7 O, 5 Zn and 2 In", "bonds_broken": "2 In–O, 2 Ga–O and 7 Zn–O", "bonds_made": "2 In–O, 1 Ga–O and 4 Zn–O"}, "saddle": {"its_unstable_mode_moves_most": "O", "moving_O's_metals": "Ga at 1.91 Å (4 O), In at 2.06 Å (4 O)", "atoms_within_3.5_Å_of_the_moving_O_xyz": "O 0.00 0.00 0.00; Ga -0.87 0.36 -1.66; In 1.94 -0.14 0.67; Ga -1.56 1.59 1.18; O -2.02 1.47 -0.76; Zn -0.94 -2.43 -0.53; O -1.86 -1.24 -1.73; O -0.36 -2.90 1.31; O 2.90 1.57 0.01; O 1.79 -0.44 2.75; O -0.76 1.52 2.89; O -0.17 0.93 -3.23", "imaginary_wavenumber_cm⁻¹": 140}, "end": {"metals_about_the_emptied_site": "InZn3"}, "end_over_the_start_eV": {"r²SCAN": -0.99, "HSE06": -0.93, "DD-PBE0": -0.9, "HISS": -0.94, "HSE06, relaxed": -0.94}, "barrier_eV": {"r²SCAN": 0.53, "HSE06": 0.5, "DD-PBE0": 0.49, "HISS": 0.41, "HSE06, relaxed": 0.5}, "barrier's_range_across_methods": {"eV": 0.13, "percent_of_their_mean": 26}, "zero-point_change_eV": 0.0, "other_saddles_that_slow_it": [{"over_r²SCAN's_highest_eV": {"r²SCAN": -0.22, "HSE06": -0.13, "DD-PBE0": -0.11, "HISS": 0.01}, "imaginary_wavenumber_cm⁻¹": 149, "zero-point_change_eV": -0.04, "prefactor_THz": {"100 °C": 26.0, "250 °C": 24.0, "400 °C": 23.0}}], "rates": {"100 °C": {"prefactor_THz": 41.0, "log10_of_the_rate_per_second": {"r²SCAN": 6.4, "HSE06": 6.9, "DD-PBE0": 6.9, "HISS": 7.6, "HSE06, relaxed": 6.9}, "range_in_decades": 1.2}, "250 °C": {"prefactor_THz": 48.0, "log10_of_the_rate_per_second": {"r²SCAN": 8.5, "HSE06": 8.8, "DD-PBE0": 8.9, "HISS": 9.2, "HSE06, relaxed": 8.9}, "range_in_decades": 0.7}, "400 °C": {"prefactor_THz": 51.0, "log10_of_the_rate_per_second": {"r²SCAN": 9.7, "HSE06": 9.9, "DD-PBE0": 9.9, "HISS": 10.1, "HSE06, relaxed": 9.9}, "range_in_decades": 0.4}}, "notes": ["Its rates count the other saddle given too, while the barrier and the prefactor beside them are those of r²SCAN's highest alone. A height over it is from single points at both saddles, as the search left them, with spin tested only at a narrow gap. Relaxed HSE06 takes HSE06's."]}, {"hop": "the vacancy moves", "saddles_on_the_way": 2, "at_the_highest": "a rearrangement on the way", "film's_change": {"furthest_move": "O by 2.62 Å", "move_over_0.5_Å": "5 O and 4 Zn", "bonds_broken": "1 In–O, 1 Ga–O and 6 Zn–O", "bonds_made": "2 In–O and 4 Zn–O"}, "saddle": {"its_unstable_mode_moves_most": "O", "moving_O's_metals": "Ga at 1.79 Å (4 O), In at 2.07 Å (6 O)", "atoms_within_3.5_Å_of_the_moving_O_xyz": "O 0.00 0.00 0.00; Ga -0.46 -1.73 -0.02; In -0.26 1.92 0.75; Ga -1.98 -0.17 -1.96; O -1.16 -1.77 -1.86; In 2.80 0.18 -0.36; O 1.81 0.11 -2.17; O 2.03 1.80 0.79; O 0.17 1.20 2.72; O -1.96 -2.02 1.00; O -1.38 1.43 -2.32; O 0.86 -2.94 -0.62; In 0.75 1.82 -2.57; O 0.15 3.22 -0.97; Ga 2.05 1.02 2.60; O -2.30 2.58 0.37", "imaginary_wavenumber_cm⁻¹": 147}, "end": {"metals_about_the_emptied_site": "InGa2"}, "end_over_the_start_eV": {"r²SCAN": 0.11, "HSE06": 0.26, "DD-PBE0": 0.3, "HISS": 0.38, "HSE06, relaxed": 0.23}, "barrier_eV": {"r²SCAN": 0.59, "HSE06": 0.64, "DD-PBE0": 0.65, "HISS": 0.67, "HSE06, relaxed": 0.64}, "barrier's_range_across_methods": {"eV": 0.08, "percent_of_their_mean": 13}, "zero-point_change_eV": -0.03, "other_saddles_that_slow_it": [{"over_r²SCAN's_highest_eV": {"r²SCAN": -0.09, "HSE06": 0.02, "DD-PBE0": 0.08, "HISS": 0.19}, "imaginary_wavenumber_cm⁻¹": 125, "zero-point_change_eV": -0.11, "prefactor_THz": {"100 °C": 13000.0, "250 °C": 8500.0, "400 °C": 7200.0}}], "rates": {"100 °C": {"prefactor_THz": 23.0, "log10_of_the_rate_per_second": {"r²SCAN": 5.4, "HSE06": 4.7, "DD-PBE0": 4.6, "HISS": 4.1, "HSE06, relaxed": 4.7}, "range_in_decades": 1.4}, "250 °C": {"prefactor_THz": 22.0, "log10_of_the_rate_per_second": {"r²SCAN": 7.7, "HSE06": 7.2, "DD-PBE0": 7.1, "HISS": 6.8, "HSE06, relaxed": 7.1}, "range_in_decades": 0.9}, "400 °C": {"prefactor_THz": 21.0, "log10_of_the_rate_per_second": {"r²SCAN": 8.9, "HSE06": 8.5, "DD-PBE0": 8.4, "HISS": 8.3, "HSE06, relaxed": 8.5}, "range_in_decades": 0.6}}, "notes": ["Its rates count the other saddle given too, while the barrier and the prefactor beside them are those of r²SCAN's highest alone. A height over it is from single points at both saddles, as the search left them, with spin tested only at a narrow gap. Relaxed HSE06 takes HSE06's."]}], "notes": ["The search also has a saddle that r²SCAN converged from a structure to which HSE06 had carried a higher one."]}, {"charge": "0", "start": {"vacant_O_site_in_the_perfect_film": {"its_metals_(and_how_many_O_each_has)": "Ga at 1.81 Å (4 O), In at 2.21 Å (6 O), In at 2.31 Å (6 O), In at 2.38 Å (5 O)", "Bader_charge_e": -1.31, "electron's_potential_energy_over_the_mean_at_O_eV": -0.25}, "trapped_electrons": {"in_a_bond_whose_level_is_mixed_with_r²SCAN's_highest_valence_state,_or_lies_under_it": "In with 4 O (and gains 0.53 e), Ga with 3 O (and gains 0.68 e)", "closest_of_those_metals": "In–Ga at 2.59 Å, against 3.46 in the perfect film"}}, "search": "13 relaxations at neighbouring places, 17 NEBs and 19 saddles", "ionising": "It can give electrons to the conduction band. In r²SCAN the lowest such way found has its top 0.88 eV over the start. That is only an upper bound, and has no rate, since the band lies well over its true edge at this k-point. That way is lower than any hop that was found at this charge, so in r²SCAN it would probably ionise first.", "hops": [{"hop": "the vacancy moves", "saddles_on_the_way": 2, "film's_change": {"furthest_move": "O by 2.56 Å", "move_over_0.5_Å": "8 O, 2 Zn and 3 In", "bonds_broken": "2 In–O and 3 Zn–O", "bonds_made": "2 In–O, 4 Ga–O and 4 Zn–O"}, "saddle": {"its_unstable_mode_moves_most": "O", "moving_O's_metals": "In at 2.10 Å (4 O), In at 2.11 Å (5 O), Zn at 2.11 Å (4 O)", "atoms_within_3.5_Å_of_the_moving_O_xyz": "O 0.00 0.00 0.00; In 1.39 -0.03 -1.58; In 0.64 1.49 1.36; Zn -1.28 -1.50 0.76; Ga -1.69 1.76 -0.87; O -1.40 1.40 1.82; O -0.70 -2.72 -0.83; O 0.14 -0.67 -3.04; O 2.58 -1.61 -0.89; O -0.60 -2.02 2.59; Zn 1.27 -3.01 -0.69", "imaginary_wavenumber_cm⁻¹": 200}, "end": {"trapped_electrons": {"of_the_highest_filled_level": "In with 4 O has 25% (and gains 0.79 e), In with 4 O has 11% (and gains 0.34 e)", "closest_of_those_metals": "In–In at 2.80 Å, against 3.13 in the perfect film"}, "metals_about_the_emptied_site": "In3"}, "end_over_the_start_eV": {"r²SCAN": -0.56, "HSE06": -0.57, "DD-PBE0": -0.54, "HISS": -0.44, "HSE06, relaxed": -0.56}, "barrier_eV": {"r²SCAN": 1.5, "HSE06": 1.83, "DD-PBE0": 2.04, "HISS": 2.45, "HSE06, relaxed": 1.8}, "barrier's_range_across_methods": {"eV": 0.94, "percent_of_their_mean": 49}, "zero-point_change_eV": -0.11, "rates": {"100 °C": {"prefactor_THz": 86000.0, "log10_of_the_rate_per_second": {"DD-PBE0": -10.6, "HISS": -16.1, "HSE06, relaxed": -7.4}, "range_in_decades": 8.7}, "250 °C": {"prefactor_THz": 62000.0, "log10_of_the_rate_per_second": {"DD-PBE0": -2.9, "HISS": -6.8, "HSE06, relaxed": -0.6}, "range_in_decades": 6.2}, "400 °C": {"prefactor_THz": 53000.0, "log10_of_the_rate_per_second": {"DD-PBE0": 1.4, "HISS": -1.6, "HSE06, relaxed": 3.2}, "range_in_decades": 4.8}}, "notes": ["At the saddle, in r²SCAN and HSE06, the highest filled level lies over the conduction edge or within 0.3 eV of it, so in a larger cell the band may take its electrons.", "Its prefactor is unusually large, as the modes are much softer at the saddle. The harmonic rate may be too high, or another of its saddles may limit it."]}]}], "note_on_the_runs": "A run of rough relaxations has up to four, with the time of all and the steps of the longest.", "run_times": ["rough r²SCAN relaxations of a search, in our DFT code, 7 runs (167 atoms): 49 to 479 s each on 8 vCPUs (AMD EPYC).", "rough r²SCAN bands, with their saddles and descents, in our DFT code, 43 runs (167 atoms): 126 to 2,113 s each on 8 vCPUs (AMD EPYC, Intel Xeon).", "r²SCAN saddle search and single point, in our DFT code, 6 runs (167 atoms): 237 to 462 s each on 8 vCPUs (AMD EPYC, Intel Xeon).", "HSE06 saddle search and single point, in our DFT code, 4 runs (167 atoms): 30 to 51 s each on one H200.", "a rough r²SCAN saddle and its descents, in our DFT code (167 atoms): 1,931 s on 4 vCPUs (Intel Xeon).", "single points in HSE06, DD-PBE0, HISS, with the search for lower states, in our DFT code, 7 runs (167 atoms): 39 to 121 s each on one H200.", "r²SCAN relaxation and single point, in our DFT code, 4 runs (167 atoms): 187 to 274 s each on 8 vCPUs (AMD EPYC).", "HSE06 relaxation and single point, in our DFT code, 4 runs (167 atoms): 23 to 29 s each on one H200.", "the whole cell's rough r²SCAN force constants, by finite differences, in our DFT code, 5 runs (167 atoms): 164 to 179 s each on one H200.", "single points in HSE06, DD-PBE0, HISS, with the search for lower states, in our DFT code (167 atoms): 39 s on one H100.", "HSE06 saddle search and single point, in our DFT code (167 atoms): 31 s on one H100.", "the whole cell's rough r²SCAN force constants, by finite differences, in our DFT code, 4 runs (167 atoms): 173 to 191 s each on one H100.", "single points in r²SCAN, HSE06, DD-PBE0, HISS, with the search for lower states, in our DFT code, 5 runs (167 atoms): 40 to 56 s each on one H100."]}